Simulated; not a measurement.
{"series": "Selective deposition: InMe₃ [trimethylindium] on a layer of each inhibitor on bare TiN(100)", "what_changes": "the inhibitor", "about": "These values are gathered from the members' own records, and the series may have further members that aren't given here. A pair of members is compared in the methods that have both. The methods disagree on it if two put it in opposite orders, each by more than any stated margin, and it's otherwise too close to tell if one is within that margin. Signs are counted likewise. A percentage is null where the mean size is within the margin. Agreement between methods doesn't show that they're right.", "quantities": [{"quantity": "the whole precursor's adsorption energy on the full layer, in eV", "methods_and_checks": ["Plane-wave PAW DFT on slabs in the DFT code. Learned potentials proposed the structures, r²SCAN+rVV10 converged them, and any other method is a single point on those. Energies have no zero-point terms. Each member has the fastest of its searched reactions, by transition-state theory at 250 °C and 10 Pa, so the sort can change along the series. A product can fall back until its by-product leaves, or until a further step uses it up, which is assumed to take a second. An H atom that splits off an arriving molecule on a metal is assumed not to return. The layer is one packing in a small periodic cell, on an ideal slab, and a missing molecule repeats in every cell. A real layer has a range of gaps, and boundaries and dirt, and can spread aside to make room. A co-reactant can also change it, as by hydrolysing a silane's remaining ligands. So these numbers don't say whether a real film grows. No barrier in a layer has been checked against a measurement. Forty cases on layers were searched again, from another seed and with twice the effort. In r²SCAN+rVV10, 76 bound states moved by 0.06 eV on average (5% of the binding), and three were lower by 0.2 to 0.9 eV. 126 reactions' tops moved by 0.15 eV (13% of their mean distance from the gas's level): 12 were lower by 0.2 to 1.3 eV, and 14 higher by 0.2 to 1.0. So the fastest rate at 250 °C moved over a hundredfold on 17 of 75 faces. Both searches share their potentials and their rules for sites, and can miss the same path. These are calculated steps on ideal slabs, and no forecast of whether or where a film grows, even where the methods agree. A rule that we built on such steps called 22 of 50 published cases of selective deposition rightly (44%), where always saying “no selectivity” gets 25."], "members": [{"member": "BuSH [butanethiol]", "r²SCAN+rVV10": -0.42, "rev-vdW-DF2": -0.33, "optB88-vdW": -0.49}, {"member": "aniline", "r²SCAN+rVV10": -0.58, "rev-vdW-DF2": -0.44, "optB88-vdW": -0.61}], "agreement": {"margin": 0.1, "all methods": {"on_each_member's_sign": {"agree": 2, "disagree": 0}, "on_each_pair's_order": {"agree": 1, "disagree": 0}}, "rev-vdW-DF2 against r²SCAN+rVV10": {"on_each_member's_sign": {"agree": 2, "disagree": 0}, "on_each_pair's_order": {"agree": 1, "disagree": 0}, "mean_difference": 0.115, "mean_absolute_difference_as_percent_of_the_mean_size": 23.0, "mean_absolute_difference_in_changes_between_members_as_percent_of_their_mean_size": 31.2}, "optB88-vdW against r²SCAN+rVV10": {"on_each_member's_sign": {"agree": 2, "disagree": 0}, "on_each_pair's_order": {"agree": 1, "disagree": 0}, "mean_difference": -0.05, "mean_absolute_difference_as_percent_of_the_mean_size": 10.0, "mean_absolute_difference_in_changes_between_members_as_percent_of_their_mean_size": 25.0}}}, {"quantity": "the energy of the fastest reaction's top on the full layer, from the reactants, in eV"}, {"quantity": "the whole precursor's adsorption energy on the layer with one molecule missing, in eV", "methods_and_checks": ["Plane-wave PAW DFT on slabs in the DFT code. Learned potentials proposed the structures, r²SCAN+rVV10 converged them, and any other method is a single point on those. Energies have no zero-point terms. Each member has the fastest of its searched reactions, by transition-state theory at 250 °C and 10 Pa, so the sort can change along the series. A product can fall back until its by-product leaves, or until a further step uses it up, which is assumed to take a second. An H atom that splits off an arriving molecule on a metal is assumed not to return. The layer is one packing in a small periodic cell, on an ideal slab, and a missing molecule repeats in every cell. A real layer has a range of gaps, and boundaries and dirt, and can spread aside to make room. A co-reactant can also change it, as by hydrolysing a silane's remaining ligands. So these numbers don't say whether a real film grows. No barrier in a layer has been checked against a measurement. Forty cases on layers were searched again, from another seed and with twice the effort. In r²SCAN+rVV10, 76 bound states moved by 0.06 eV on average (5% of the binding), and three were lower by 0.2 to 0.9 eV. 126 reactions' tops moved by 0.15 eV (13% of their mean distance from the gas's level): 12 were lower by 0.2 to 1.3 eV, and 14 higher by 0.2 to 1.0. So the fastest rate at 250 °C moved over a hundredfold on 17 of 75 faces. Both searches share their potentials and their rules for sites, and can miss the same path. These are calculated steps on ideal slabs, and no forecast of whether or where a film grows, even where the methods agree. A rule that we built on such steps called 22 of 50 published cases of selective deposition rightly (44%), where always saying “no selectivity” gets 25."], "members": [{"member": "BuSH [butanethiol]", "r²SCAN+rVV10": -0.45, "rev-vdW-DF2": -0.39, "optB88-vdW": -0.57}, {"member": "aniline", "r²SCAN+rVV10": -1.02, "rev-vdW-DF2": -0.81, "optB88-vdW": -1.06}], "agreement": {"margin": 0.1, "all methods": {"on_each_member's_sign": {"agree": 2, "disagree": 0}, "on_each_pair's_order": {"agree": 1, "disagree": 0}}, "rev-vdW-DF2 against r²SCAN+rVV10": {"on_each_member's_sign": {"agree": 2, "disagree": 0}, "on_each_pair's_order": {"agree": 1, "disagree": 0}, "mean_difference": 0.135, "mean_absolute_difference_as_percent_of_the_mean_size": 18.4, "mean_absolute_difference_in_changes_between_members_as_percent_of_their_mean_size": 26.3}, "optB88-vdW against r²SCAN+rVV10": {"on_each_member's_sign": {"agree": 2, "disagree": 0}, "on_each_pair's_order": {"agree": 1, "disagree": 0}, "mean_difference": -0.08, "mean_absolute_difference_as_percent_of_the_mean_size": 10.9, "mean_absolute_difference_in_changes_between_members_as_percent_of_their_mean_size": 14.0}}}, {"quantity": "the energy of the fastest reaction's top on the layer with one molecule missing, from the reactants, in eV"}]}